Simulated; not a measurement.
{"material": "P-3m1 Sc₂C(0001) on P3₁21 GeO₂(10-10)", "family": "metals on semiconductors and insulators", "design": {"substrate": "GeO2 P3_121", "film": "Sc2C", "fit": 1}, "method": "One abrupt interface between two stoichiometric slabs in vacuum, at 0 K, with the film strained to the substrate. Indices are on the axes of each space group's standard setting. Each crystal was relaxed beforehand in r²SCAN+rVV10 in VASP. The learned potential PET-MAD ranked its faces and endings, and with D3 chose the arrangement, and but for magnetic metals and some other magnets set the film's thinning and inner displacements and each slab's far face, which DFT holds as they are. r²SCAN+rVV10 in our DFT code (PAW, 480 eV, dipole correction) relaxed up to 6 Å on each side of the interface, and the same atoms of each slab alone, for up to three pairs of endings. The values are those of the pair with the highest work of separation less the cost of its two cuts, which is the potential's less what the bare slabs gain in DFT. That pair's bare substrate is then looked up in a table, made once beforehand, of the slabs that this library's calculations relaxed for the same cut of that face. The lowest in the same cell and on the same k-mesh is taken, unless one on another mesh, or in a smaller cell that tiles this one, is clearly lower. Any with more paired anions is passed over. The table's slab is run as it stands, in this cell and on this k-mesh, and here it's 0.24 J/m² lower than the search's own. So the work of separation, the substrate's bare levels and the dipole are that slab's. The bare film is the search's own, and may not be its lowest. The field that carries the joined cell's band edges to the interface is still fitted with the search's own slab. Band edges are those of the unstrained bulk crystals in HSE06, plus any spin–orbit shift, lined up by the atoms' potentials in each slab's middle, and followed to the interface along any field there. The spin–orbit shifts of GeO₂ are from r²SCAN in VASP.", "check_against_measurements": {"summary": "The barriers were compared with published measurements on 249 pairs, whatever face was measured and with a pair's two barriers related by its measured gap, and were 0.45 eV off for electrons and 0.53 for holes (root mean square), with the largest misses on wide gaps. Their differences between two substrates under one metal beat predicting none, though for electrons only narrowly without the gaps of over 5 eV, but those between two metals on one substrate didn't: they were 0.44 eV off against 0.38, though 70% of those measured at 0.2 eV or more had the right sign. The works were compared with those of 62 pairs, mostly from liquid drops on ceramics or glass and then raised by 28% (the median by which the solid metals' calculated surface energies exceed their liquids' measured surface tensions), and were 0.76 J/m² too high on average, most of all on nitrides, SiC and diamond, and their differences were worse than predicting none (1.04 against 0.54 J/m²). The dipole is unchecked. Where two metals' barriers were calculated to differ by 0.65 eV or more, the measured difference was typically a third of that, so a ranking of metals is the calculation's, and may not hold in real contacts. The 25 electron barriers that were calculated at 0.6 eV or less, with 1.5 eV or more for holes, were 0.5 eV too low on average. About a fifth of the library was added after this comparison: most of its magnets, ordered alloys and semimetals, every crystal of over 24 atoms, and those with Pr, Nd or a noble gas. Eleven electron barriers with those metals, seven of them Cr's, were then 0.77 eV off, or 0.43 without Cr on BN, which was 2.2 eV too low. Three more were stopped unfinished.", "properties": {"electron barrier": {"bar": "missed, with an error in a change of substrate of 0.63 eV, against a bar of 0.40 and 1.31 for predicting no change", "least_change_taken_as_resolved": "0.65 eV"}, "hole barrier": {"bar": "missed, with an error in a change of substrate of 0.80 eV, against a bar of 0.40 and 1.71 for predicting no change", "least_change_taken_as_resolved": "0.8 eV"}}, "failed": {"a barrier's change between two metals on one substrate": "an error of 0.44 eV, against a bar of 0.40 and 0.38 for predicting no change", "work of separation": "an error in a change of 1.04 J/m², against a bar of 0.45 and 0.54 for predicting no change"}}, "known_limit": "Against measurements of liquid metals on crystals with a gap, this method's works of separation did worse than predicting no change. They are those of ideal, clean faces, and can be many times the measured ones, above all on diamond, SiC and nitrides.", "warnings": ["Nothing tests how far the two crystals would react in time, or whether this interface could be grown. Other faces, endings or oxygen contents can give very different values."], "caution": "Some of these results are doubtful; see the notes after them.", "substrate": {"formula": "GeO2", "space_group": "P3_121", "lattice_lengths_A": [4.927, 4.927, 5.651], "face": "(10-10)", "cells_in_the_ending": 1, "outer_planes_before_relaxing": "O, GeO at 0.5 Å, GeO at 1.2 Å, O at 1.6 Å", "on_the_relaxed_bare_face": "each element's outermost atom lies at a depth of 0.0 Å for O and 0.6 Å for Ge", "hse06_gap_eV": 5.43, "r2scan_rvv10_gap_without_spin_orbit_coupling_eV": 4.14, "spin_orbit_coupling_included": true, "bare_ionisation_energy_eV": 9.72, "bare_electron_affinity_eV": 4.28}, "film": {"formula": "Sc2C", "space_group": "P-3m1", "lattice_lengths_A": [3.322, 3.322, 5.645], "face": "(0001)", "cells_in_the_ending": 1, "outer_planes_before_relaxing": "Sc, C at 1.2 Å, Sc at 2.5 Å", "on_the_relaxed_bare_face": "each element's outermost atom lies at a depth of 0.0 Å for Sc and 1.1 Å for C", "note": "The lattice lengths are the unstrained crystal's, and the bare levels the strained film's.", "bare_work_function_eV": null}, "fit": "6 cells of Sc₂C(0001) on 2 of GeO₂(10-10), with [1-100] along [0001], in 55.7 Å² and 144 atoms; the film is strained by −1.1% and −1.8% in the plane and +0.6% along its normal", "values": {"electron_barrier_eV": 0.23, "hole_barrier_eV": 5.2, "work_of_separation_J_per_m2": 3.95, "shortest_distance_across_A": 2.18, "interface_dipole_eV": null}, "standard_errors": {"electron_barrier_eV": 0.2, "hole_barrier_eV": 0.2, "interface_dipole_eV": null}, "definitions": {"electron_barrier_eV": "The substrate's conduction edge less the Fermi level.", "hole_barrier_eV": "The Fermi level less the substrate's valence edge.", "work_of_separation_J_per_m2": "The energy to part the interface into two relaxed slabs, with the film still strained.", "shortest_distance_across_A": "The shortest distance between an atom of the substrate and one of the film.", "interface_dipole_eV": "How far joining raises the film's levels against the substrate's, from where a common vacuum level puts them.", "standard_errors": "Rough allowances for tied endings, a field in a slab, charge in r²SCAN's bands or a semimetal's gap on the k-mesh. They aren't statistical, and leave out the method's own error."}, "search": ["the learned potential PET-MAD, with D3's dispersion, relaxed 32 placings of 2 pairs of endings, and has a work of separation of 4.39 J/m² for this one, against its own bare slabs", "GeO₂ ends, before relaxing and in one cell of its face, in O, GeO at 0.5 Å, GeO at 1.2 Å, O at 1.6 Å", "Sc₂C ends, before relaxing and in one cell of its face, in Sc, C at 1.2 Å, Sc at 2.5 Å"], "other_endings": null, "bonding": "shortest distance across 2.18 Å (Sc–O, the film's atom first); contacts within 1.17 times their covalent radii and 0.7 Å of both atoms' shortest: Sc–O 16.2 per nm² at 2.18–2.57 Å, Sc–Ge 3.6 per nm² at 2.71–2.94 Å", "structure": {"cell_A": [[0.0, 5.651, 0.0], [-9.855, 0.0, 0.0], [0.0, 0.0, 50.4]], "symbols": "O Ge O O O Ge Ge O O O Ge O O O Ge Ge O O O Ge O O O Ge Ge O O O Ge O O O Ge Ge O O O Ge O O O Ge Ge O O O Ge O O O Ge Ge O O O Ge O O O Ge Ge O O O Ge O O O Ge Ge O O O Ge O O O Ge Ge O O O Ge O O O Ge Ge O O Sc C Sc Sc C Sc Sc C Sc Sc C Sc Sc C Sc Sc C Sc Sc C Sc Sc C Sc Sc C Sc Sc C Sc Sc C Sc Sc C Sc Sc C Sc Sc C Sc Sc C Sc Sc C Sc Sc C Sc Sc C Sc", "substrate_atoms": 90, "positions_from_the_learned_potential_A": [[-1.48, 0.46, 7.7], [-5.71, 1.81, 8.6], [-0.93, 3.27, 7.67], [-4.05, 1.37, 8.95], [-3.2, 4.32, 9.08], [-1.56, 4.6, 8.6], [-4.01, 5.57, 9.97], [-0.7, 4.96, 10.13], [-1.46, 2.23, 10.15], [-3.31, 0.39, 11.48], [-2.27, 1.8, 11.62], [-3.22, 3.22, 11.97], [-1.17, 1.4, 12.93], [-0.56, 4.26, 13.28], [-3.83, 3.77, 13.51], [-1.36, 0.0, 13.97], [-3.02, 5.16, 14.2], [-3.63, 2.37, 14.56], [-0.74, 0.49, 15.52], [-4.66, 1.88, 15.87], [-0.74, 3.28, 16.23], [-3.63, 1.4, 17.19], [-3.02, 4.26, 17.55], [-1.36, 3.77, 17.78], [-3.83, 0.0, 18.24], [-0.56, 5.16, 18.47], [-1.17, 2.37, 18.82], [-3.2, 0.49, 19.79], [-2.2, 1.88, 20.14], [-3.2, 3.28, 20.49], [-1.17, 1.4, 21.46], [-0.56, 4.26, 21.81], [-3.83, 3.77, 22.05], [-1.39, 5.65, 22.46], [-3.03, 5.16, 22.74], [-3.63, 2.39, 23.1], [-0.81, 0.45, 24.05], [-4.58, 1.84, 24.43], [-0.23, 2.76, 25.55], [-3.4, 1.56, 25.68], [-2.71, 4.49, 25.92], [-1.26, 3.72, 26.51], [-3.25, 0.3, 26.9], [-0.19, 4.93, 27.38], [-1.77, 2.92, 28.03], [-6.4, 0.46, 7.7], [-0.78, 1.81, 8.6], [-5.86, 3.27, 7.67], [-8.98, 1.37, 8.95], [-8.13, 4.32, 9.08], [-6.49, 4.6, 8.6], [-8.94, 5.57, 9.97], [-5.63, 4.96, 10.13], [-6.39, 2.23, 10.15], [-8.24, 0.39, 11.48], [-7.2, 1.8, 11.62], [-8.15, 3.22, 11.97], [-6.1, 1.4, 12.93], [-5.49, 4.26, 13.28], [-8.75, 3.77, 13.51], [-6.29, 0.0, 13.97], [-7.95, 5.16, 14.2], [-8.56, 2.37, 14.56], [-5.66, 0.49, 15.52], [-9.59, 1.88, 15.87], [-5.66, 3.28, 16.23], [-8.56, 1.4, 17.19], [-7.95, 4.26, 17.55], [-6.29, 3.77, 17.78], [-8.75, 0.0, 18.24], [-5.49, 5.16, 18.47], [-6.1, 2.37, 18.82], [-8.13, 0.49, 19.79], [-7.13, 1.88, 20.14], [-8.13, 3.28, 20.49], [-6.1, 1.4, 21.46], [-5.49, 4.26, 21.81], [-8.75, 3.77, 22.05], [-6.27, 0.01, 22.49], [-7.93, 5.16, 22.73], [-8.58, 2.42, 23.18], [-5.58, 0.46, 24.06], [-9.4, 1.57, 24.44], [-5.62, 3.17, 25.01], [-8.26, 0.58, 25.32], [-7.39, 4.09, 27.12], [-5.7, 3.88, 26.57], [-8.31, 0.1, 27.01], [-5.06, 5.48, 27.06], [-5.15, 2.92, 27.97], [-1.85, 1.47, 42.73], [-0.21, 0.53, 41.55], [-0.21, 2.41, 40.27], [-1.87, 1.49, 37.24], [-0.22, 0.54, 35.99], [-0.22, 2.43, 34.75], [-1.93, 2.98, 31.77], [-0.25, 2.03, 30.6], [-0.31, 3.9, 29.33], [-5.14, 1.47, 42.73], [-3.5, 0.53, 41.55], [-3.49, 2.41, 40.27], [-5.15, 1.49, 37.24], [-3.51, 0.54, 35.99], [-3.51, 2.43, 34.75], [-5.12, 2.98, 31.73], [-3.53, 2.02, 30.45], [-3.51, 3.83, 29.19], [-3.5, 4.29, 42.73], [-1.85, 3.35, 41.55], [-1.85, 5.24, 40.27], [-3.51, 4.31, 37.24], [-1.87, 3.37, 35.99], [-1.87, 5.25, 34.75], [-3.53, 0.14, 31.67], [-1.88, 4.85, 30.49], [-1.85, 1.15, 29.27], [-8.42, 1.47, 42.73], [-6.78, 0.53, 41.55], [-6.78, 2.41, 40.27], [-8.44, 1.49, 37.24], [-6.79, 0.54, 35.99], [-6.79, 2.43, 34.75], [-8.43, 2.98, 31.8], [-6.77, 2.02, 30.51], [-6.76, 3.86, 29.29], [-6.78, 4.29, 42.73], [-5.14, 3.35, 41.55], [-5.14, 5.24, 40.27], [-6.79, 4.31, 37.24], [-5.15, 3.37, 35.99], [-5.15, 5.25, 34.75], [-6.74, 0.11, 31.73], [-5.15, 4.85, 30.44], [-5.16, 1.11, 29.18], [-0.21, 4.29, 42.73], [-8.42, 3.35, 41.55], [-8.42, 5.24, 40.27], [-0.22, 4.31, 37.24], [-8.44, 3.37, 35.99], [-8.44, 5.25, 34.75], [-0.27, 0.11, 31.78], [-8.43, 4.82, 30.51], [-8.46, 1.11, 29.49]], "relaxed_positions_A": [[-1.48, 0.46, 7.7], [-5.71, 1.81, 8.6], [-0.93, 3.27, 7.67], [-4.05, 1.37, 8.95], [-3.2, 4.32, 9.08], [-1.56, 4.6, 8.6], [-4.01, 5.57, 9.97], [-0.7, 4.96, 10.13], [-1.46, 2.23, 10.15], [-3.31, 0.39, 11.48], [-2.27, 1.8, 11.62], [-3.22, 3.22, 11.97], [-1.17, 1.4, 12.93], [-0.56, 4.26, 13.28], [-3.83, 3.77, 13.51], [-1.36, 0.0, 13.97], [-3.02, 5.16, 14.2], [-3.63, 2.37, 14.56], [-0.74, 0.49, 15.52], [-4.66, 1.88, 15.87], [-0.74, 3.28, 16.23], [-3.63, 1.4, 17.19], [-3.02, 4.26, 17.55], [-1.36, 3.77, 17.78], [-3.83, 0.0, 18.24], [-0.56, 5.16, 18.47], [-1.17, 2.37, 18.82], [-3.2, 0.49, 19.79], [-2.2, 1.88, 20.14], [-3.2, 3.28, 20.49], [-1.17, 1.4, 21.46], [-0.56, 4.26, 21.81], [-3.83, 3.77, 22.05], [-1.38, 5.65, 22.48], [-3.03, 5.17, 22.71], [-3.63, 2.38, 23.06], [-0.79, 0.46, 24.04], [-4.55, 1.86, 24.45], [-0.27, 2.9, 25.35], [-3.34, 1.56, 25.64], [-2.73, 4.48, 25.88], [-1.29, 3.71, 26.48], [-3.24, 0.29, 26.88], [-0.2, 4.92, 27.3], [-1.72, 2.88, 27.99], [-6.4, 0.46, 7.7], [-0.78, 1.81, 8.6], [-5.86, 3.27, 7.67], [-8.98, 1.37, 8.95], [-8.13, 4.32, 9.08], [-6.49, 4.6, 8.6], [-8.94, 5.57, 9.97], [-5.63, 4.96, 10.13], [-6.39, 2.23, 10.15], [-8.24, 0.39, 11.48], [-7.2, 1.8, 11.62], [-8.15, 3.22, 11.97], [-6.1, 1.4, 12.93], [-5.49, 4.26, 13.28], [-8.75, 3.77, 13.51], [-6.29, 0.0, 13.97], [-7.95, 5.16, 14.2], [-8.56, 2.37, 14.56], [-5.66, 0.49, 15.52], [-9.59, 1.88, 15.87], [-5.66, 3.28, 16.23], [-8.56, 1.4, 17.19], [-7.95, 4.26, 17.55], [-6.29, 3.77, 17.78], [-8.75, 0.0, 18.24], [-5.49, 5.16, 18.47], [-6.1, 2.37, 18.82], [-8.13, 0.49, 19.79], [-7.13, 1.88, 20.14], [-8.13, 3.28, 20.49], [-6.1, 1.4, 21.46], [-5.49, 4.26, 21.81], [-8.75, 3.77, 22.05], [-6.26, 0.01, 22.52], [-7.93, 5.16, 22.72], [-8.56, 2.38, 23.11], [-5.57, 0.49, 24.05], [-9.39, 1.61, 24.44], [-5.58, 3.2, 25.0], [-8.25, 0.64, 25.33], [-7.39, 4.1, 27.07], [-5.69, 3.9, 26.58], [-8.35, 0.07, 27.01], [-5.06, 5.51, 27.0], [-5.13, 2.93, 27.95], [-1.84, 1.05, 42.76], [-0.2, 0.11, 41.57], [-0.2, 2.0, 40.3], [-1.86, 1.07, 37.27], [-0.21, 0.13, 36.02], [-0.21, 2.02, 34.78], [-1.89, 2.97, 31.8], [-0.22, 2.02, 30.56], [-0.29, 3.9, 29.34], [-5.13, 1.05, 42.76], [-3.49, 0.11, 41.57], [-3.48, 2.0, 40.3], [-5.14, 1.07, 37.27], [-3.5, 0.13, 36.02], [-3.5, 2.02, 34.78], [-5.11, 2.97, 31.78], [-3.5, 2.01, 30.47], [-3.5, 3.82, 29.24], [-3.49, 3.88, 42.76], [-1.84, 2.94, 41.57], [-1.84, 4.82, 40.3], [-3.5, 3.9, 37.27], [-1.86, 2.96, 36.02], [-1.86, 4.84, 34.78], [-3.51, 0.13, 31.71], [-1.86, 4.85, 30.48], [-1.84, 1.15, 29.3], [-8.41, 1.05, 42.76], [-6.77, 0.11, 41.57], [-6.77, 2.0, 40.3], [-8.43, 1.07, 37.27], [-6.78, 0.13, 36.02], [-6.78, 2.02, 34.78], [-8.42, 2.98, 31.82], [-6.75, 2.02, 30.51], [-6.74, 3.87, 29.32], [-6.77, 3.88, 42.76], [-5.13, 2.94, 41.57], [-5.13, 4.82, 40.3], [-6.78, 3.9, 37.27], [-5.14, 2.96, 36.02], [-5.14, 4.84, 34.78], [-6.73, 0.12, 31.77], [-5.13, 4.85, 30.45], [-5.14, 1.13, 29.23], [-0.2, 3.88, 42.76], [-8.41, 2.94, 41.57], [-8.41, 4.82, 40.3], [-0.21, 3.9, 37.27], [-8.43, 2.96, 36.02], [-8.43, 4.84, 34.78], [-0.25, 0.12, 31.81], [-8.42, 4.84, 30.5], [-8.43, 1.1, 29.52]], "largest_force_eV_per_A": 0.021}, "notes_on_the_results": {"warnings": ["The Fermi level has reached r²SCAN's own conduction band, whose carriers hold it back, so the barriers are less sure. The edges are read just behind the relaxed atoms.", "The joined cell has rearranged, moving an atom of O in GeO₂ by 1.3 Å and an atom of Sc in Sc₂C by 2.0 Å, and another search could end elsewhere.", "Alone, the slab of GeO₂ has rearranged, moving an atom of O by 2.2 Å. Its bare levels are that slab's, and the work is measured against it.", "Alone, the slab of Sc₂C has rearranged, moving an atom of Sc by 1.8 Å, much as in the joined cell. Its bare levels are that slab's, and the work is measured against it.", "The method joins the film to the table's slab again only where under 0.5 J/m² of work is left, so this joined cell is the search's own, and may not be the lowest. A lower one would have a higher work, and could have another line-up and dipole.", "The comparison with measurements had each search's own bare slabs and joined cell, so it doesn't test a work that is found this way."], "why_null": "Values of bare_work_function_eV, interface_dipole_eV and other_endings that aren't known to be sound are left out."}, "run_times": ["structure search with the learned potential PET-MAD and D3 (144 atoms): 331 s on 16 vCPUs (Intel Xeon).", "r²SCAN+rVV10 potentials and edges of a bulk crystal in our DFT code (9 atoms): 4 s on 16 vCPUs (AMD EPYC).", "HSE06 band edges of a bulk crystal in our DFT code (9 atoms): 9 s on 16 vCPUs (AMD EPYC).", "r²SCAN+rVV10 relaxation of a slab in our DFT code, 4 runs (90 to 144 atoms): 69 to 561 s each on 16 vCPUs (AMD EPYC, Intel Xeon).", "r²SCAN+rVV10 single point of a slab in our DFT code, 4 runs (90 to 144 atoms): 144 to 551 s each on 16 vCPUs (Intel Xeon).", "r²SCAN+rVV10 relaxation of a slab in our DFT code (54 atoms): 313 s on 16 vCPUs (Intel Xeon).", "r²SCAN+rVV10 single point of a slab in our DFT code (54 atoms): 133 s on 16 vCPUs (Intel Xeon).", "r²SCAN+rVV10 single point of the table's slab in our DFT code (90 atoms): 89 s on 16 vCPUs (Intel Xeon).", "HSE06 band edges of GeO₂, at listed points and over the zone, in our DFT code (9 atoms): 12 s on 16 vCPUs (Intel Xeon)."]}